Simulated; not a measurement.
{"property": "segregation of a dopant, solute or vacancy to a planar fault", "host": "GaN", "host_structure": "wurtzite", "fault": "extrinsic stacking fault on (0 0 0 1)", "guest": "Al on a site of Ga, neutral", "series": ["Guests on sites of Ga at the extrinsic stacking fault on (0 0 0 1) in wurtzite GaN"], "definition": "A segregation energy is that of the cell with the guest at a site, less that with it at the reference, 13.9 Å from the fault's middle. A negative one means that the fault binds the guest. The record is for this charge alone, which needn't be the stable one.", "method": "r²SCAN, with plane waves and PAW, in a fixed periodic cell of 264 sites, in which the faults lie 29 Å apart and the guest 11.0 Å from its images. The learned potential PET-MAD, which knows no charge, relaxed 24 starts, with the guest or its neighbours pushed off each site. r²SCAN relaxed every atom, from each ideal site, shaken and without symmetry. The plane waves faded out smoothly about a cutoff of 510 eV, with Gaussian smearing of 0.01 eV, and energies are taken to zero width. The k-mesh was 2×2×1, shifted off Γ. The DFT code's search for lower electronic states ran on each final structure, and included magnetic ones. HSE06 and PBEsol repeated the main sites as single points on r²SCAN's structures, at 480 and 480 eV. The structures were scaled by 1.000 for PBEsol, which brings the pure host to that functional's own volume. There is no spin–orbit coupling, and no vibration or temperature. Neighbours are listed out to 2.37 Å, or to 1.22 times the nearest one's distance if that is more.", "known_errors": "No segregation energy has been checked against a measurement. Wider or longer cells moved ten guests' energies by 0.003 eV (3%) on average, and at most by 0.019. A search with about three times the starts, and harder shakes, changed one of 32 cases drawn at random by over 0.01 eV: an interstitial H, by 0.08. None of those guests had a lone pair.", "segregation_energy_on_the_site_nearest_the_fault's_middle_eV": {"r2SCAN": 0.017, "HSE06": 0.019, "PBEsol": 0.016}, "agreement": "The methods agree on the sign. They span 0.003, or 17% of their mean size.", "lowest_site_near_the_fault": {"height_ang": -3.57, "segregation_energy_eV": {"r2SCAN": 0.002, "HSE06": 0.002, "PBEsol": 0.001}}, "sites": [{"height_ang": -0.98, "segregation_energy_eV": {"r2SCAN": 0.017, "HSE06": 0.019, "PBEsol": 0.016}, "r2SCAN": {"without_the_guest": {"stacking": "cubic", "neighbours_ang": "3 N at 1.947, 1 N at 1.953", "bader_charge_e": 1.66}, "neighbours_ang": "4 N at 1.897", "move_off_the_site_ang": 0.0, "bader_charge_e": 2.49, "gap_on_a_mesh_that_misses_the_band_edges_eV": 2.93}}, {"height_ang": 1.62, "segregation_energy_eV": {"r2SCAN": 0.016, "HSE06": 0.017, "PBEsol": 0.014}, "r2SCAN": {"without_the_guest": {"stacking": "cubic", "neighbours_ang": "3 N at 1.947, 1 N at 1.953", "bader_charge_e": 1.66}, "neighbours_ang": "4 N at 1.897", "move_off_the_site_ang": 0.0, "bader_charge_e": 2.49, "gap_on_a_mesh_that_misses_the_band_edges_eV": 2.93}}, {"height_ang": -3.57, "segregation_energy_eV": {"r2SCAN": 0.002, "HSE06": 0.002, "PBEsol": 0.001}, "r2SCAN": {"without_the_guest": {"stacking": "cubic", "neighbours_ang": "3 N at 1.946, 1 N at 1.954", "bader_charge_e": 1.66}, "neighbours_ang": "3 N at 1.895, 1 N at 1.903", "move_off_the_site_ang": 0.01, "bader_charge_e": 2.5, "gap_on_a_mesh_that_misses_the_band_edges_eV": 2.94}}, {"height_ang": 4.21, "segregation_energy_eV": {"r2SCAN": 0.015}, "r2SCAN": {"without_the_guest": {"stacking": "hexagonal", "neighbours_ang": "4 N at 1.949", "bader_charge_e": 1.66}, "neighbours_ang": "4 N at 1.897", "move_off_the_site_ang": 0.0, "bader_charge_e": 2.5, "gap_on_a_mesh_that_misses_the_band_edges_eV": 2.92}}, {"height_ang": 11.99, "segregation_energy_eV": {"r2SCAN": 0.0}, "r2SCAN": {"without_the_guest": {"stacking": "hexagonal", "neighbours_ang": "4 N at 1.948", "bader_charge_e": 1.67}, "neighbours_ang": "3 N at 1.896, 1 N at 1.902", "move_off_the_site_ang": 0.0, "bader_charge_e": 2.5, "gap_on_a_mesh_that_misses_the_band_edges_eV": 2.91}}, {"height_ang": -13.94, "role": "the reference", "stands_at_eV": 0.0, "r2SCAN": {"without_the_guest": {"stacking": "hexagonal", "neighbours_ang": "4 N at 1.948", "bader_charge_e": 1.67}, "neighbours_ang": "3 N at 1.896, 1 N at 1.902", "move_off_the_site_ang": 0.0, "bader_charge_e": 2.5, "gap_on_a_mesh_that_misses_the_band_edges_eV": 2.91}}], "change_in_the_fault's_energy_for_each_percent_of_those_sites_mJ_per_m2": {"about": "It's an estimate for dilute guests spread at random, with no segregation. One part sums the energies on the 4 atomic planes of Ga nearest the fault, and is uncertain by about 0.4, from the reference alone. The other is from the fault's own stress, as each per cent changes the lattice by −0.029%, taken as alike along all axes.", "r2SCAN": 0.8, "its_parts": {"from_the_sites": 0.9, "from_the_lattice": -0.2}}, "relaxation_volume_at_the_reference_from_the_cell's_pressure_r2SCAN_ang3": -2.0, "clean_fault_r2SCAN": {"energy_mJ_per_m2": 78.7, "expansion_along_the_normal_ang": 0.013, "volume_for_each_site_ang3": 11.38}, "perfect_crystal_r2SCAN": {"space_group": "P6_3mc (186)", "unstrained_cell_to_which_the_indices_refer": {"a_ang": 3.184, "b_ang": 3.184, "c_ang": 5.184, "alpha": 90.0, "beta": 90.0, "gamma": 120.0}, "bulk_modulus_at_fixed_shape_and_sites_GPa": 197, "unstrained_gap_eV": 2.37}, "structures_r2SCAN": {"about": "The atoms are those nearest the guest, in Å from it, with z along the fault's normal.", "cell_ang": [[9.551, -5.514, 0.0], [0.0, 11.029, 0.0], [0.0, 0.0, 28.526]], "at_a_height_of_-0.98_ang": ["Al 0.000 0.000 0.000", "N -1.550 -0.895 -0.625", "N 0.000 1.790 -0.625", "N 1.550 -0.895 -0.625", "N 0.000 0.000 1.900", "Ga 1.585 0.915 2.584", "Ga 0.000 -1.831 2.584", "Ga -1.585 0.915 2.584", "Ga -1.587 -0.916 -2.586", "Ga 0.000 1.832 -2.585", "Ga 1.587 -0.916 -2.586", "Ga 1.586 2.748 -0.002", "Ga 3.173 -0.001 -0.002", "Ga -1.587 -2.747 -0.002", "Ga 1.587 -2.747 -0.002", "Ga -3.173 -0.001 -0.002", "Ga -1.586 2.748 -0.002"], "at_the_reference": ["Al 0.000 0.000 0.000", "N -1.552 -0.896 -0.619", "N 1.552 -0.896 -0.619", "N 0.000 1.792 -0.619", "N 0.000 0.000 1.902", "Ga -1.588 -0.917 -2.577", "Ga 1.588 -0.917 -2.577", "Ga 0.000 1.833 -2.577", "Ga -1.584 -0.915 2.586", "Ga 1.585 -0.915 2.586", "Ga 0.000 1.830 2.586", "Ga 1.587 2.749 0.004", "Ga 3.174 0.000 0.004", "Ga -1.587 -2.748 0.004", "Ga 1.587 -2.748 0.004", "Ga -3.174 0.000 0.004", "Ga -1.587 2.749 0.004", "N 0.000 0.000 -3.231"]}, "run_times": ["r²SCAN relaxation of the perfect crystal, in the DFT code (4 atoms): 12 s on 8 vCPUs (AMD EPYC).", "r²SCAN relaxation of a fault, with single points of it and of the perfect crystal, in the DFT code (22 atoms): 70 s on 16 vCPUs (AMD EPYC).", "a search of a guest's sites and forms on the learned potential PET-MAD (264 atoms): 126 s on 16 vCPUs (AMD EPYC).", "r²SCAN runs of the wide cell without a guest, in the DFT code, 2 runs (264 atoms): 30 to 280 s each on 16 vCPUs (AMD EPYC).", "r²SCAN relaxation and single point of a guest at one site, in the DFT code, 6 runs (264 atoms): 422 to 1,153 s each on 16 vCPUs (AMD EPYC, Intel Xeon).", "HSE06 single points on r²SCAN's structures, in the DFT code (264 atoms): 3,292 s on 32 vCPUs (AMD EPYC).", "PBEsol search for the perfect crystal's volume, in the DFT code (4 atoms): 4 s on 8 vCPUs (AMD EPYC).", "PBEsol single points on r²SCAN's structures, in the DFT code, 4 runs (264 atoms): 290 to 541 s each on 16 vCPUs (AMD EPYC 9755, Intel Xeon 6975P-C)."]}